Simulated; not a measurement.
{"material": "P4₂/mnm MoO₂(001) on R-3m CdCN₂(01-12)", "family": "metals on semiconductors and insulators", "design": {"substrate": "CdCN2", "film": "MoO2 P4_2/mnm", "fit": 1}, "method": "One abrupt interface between two stoichiometric slabs in vacuum, at 0 K, with the film strained to the substrate. Indices are on the axes of each space group's standard setting. Each crystal was relaxed beforehand in r²SCAN+rVV10 in VASP. The learned potential PET-MAD ranked its faces and endings, and with D3 chose the arrangement, and but for magnetic metals and some other magnets set the film's thinning and inner displacements and each slab's far face, which DFT holds as they are. r²SCAN+rVV10 in our DFT code (PAW, 480 eV, dipole correction) relaxed up to 6 Å on each side of the interface, and the same atoms of each slab alone, for up to three pairs of endings. The values are those of the pair with the highest work of separation less the cost of its two cuts, which is the potential's less what the bare slabs gain in DFT. Band edges are those of the unstrained bulk crystals in HSE06, plus any spin–orbit shift from r²SCAN in VASP, lined up by the atoms' potentials in each slab's middle, and followed to the interface along any field there.", "check_against_measurements": {"summary": "The barriers were compared with published measurements on 249 pairs, whatever face was measured and with a pair's two barriers related by its measured gap, and were 0.45 eV off for electrons and 0.53 for holes (root mean square), with the largest misses on wide gaps. Their differences between two substrates under one metal beat predicting none, though for electrons only narrowly without the gaps of over 5 eV, but those between two metals on one substrate didn't: they were 0.44 eV off against 0.38, though 70% of those measured at 0.2 eV or more had the right sign. The works were compared with those of 62 pairs, mostly from liquid drops on ceramics or glass and then raised by 28% (the median by which the solid metals' calculated surface energies exceed their liquids' measured surface tensions), and were 0.76 J/m² too high on average, most of all on nitrides, SiC and diamond, and their differences were worse than predicting none (1.04 against 0.54 J/m²). The dipole is unchecked. Where two metals' barriers were calculated to differ by 0.65 eV or more, the measured difference was typically a third of that, so a ranking of metals is the calculation's, and may not hold in real contacts. The 25 electron barriers that were calculated at 0.6 eV or less, with 1.5 eV or more for holes, were 0.5 eV too low on average. About a fifth of the library was added after this comparison: most of its magnets, ordered alloys and semimetals, every crystal of over 24 atoms, and those with Pr, Nd or a noble gas. Eleven electron barriers with those metals, seven of them Cr's, were then 0.77 eV off, or 0.43 without Cr on BN, which was 2.2 eV too low. Three more were stopped unfinished.", "properties": {"electron barrier": {"bar": "missed, with an error in a change of substrate of 0.63 eV, against a bar of 0.40 and 1.31 for predicting no change", "least_change_taken_as_resolved": "0.65 eV"}, "hole barrier": {"bar": "missed, with an error in a change of substrate of 0.80 eV, against a bar of 0.40 and 1.71 for predicting no change", "least_change_taken_as_resolved": "0.8 eV"}}, "failed": {"a barrier's change between two metals on one substrate": "an error of 0.44 eV, against a bar of 0.40 and 0.38 for predicting no change", "work of separation": "an error in a change of 1.04 J/m², against a bar of 0.45 and 0.54 for predicting no change"}}, "known_limit": "Against measurements of liquid metals on crystals with a gap, this method's works of separation did worse than predicting no change. They are those of ideal, clean faces, and can be many times the measured ones, above all on diamond, SiC and nitrides. Our DFT code often warns that a k-mesh, which is shifted off Γ, lacks the crystal's symmetry. For 107 bulk crystals with that warning, the HSE06 gaps were within 0.1 eV of VASP's. Its effect on the slabs is untested.", "warnings": ["MoO₂ is taken to have no magnetic order, and so has no spin here, whether or not r²SCAN would give it a moment.", "Nothing tests how far the two crystals would react in time, or whether this interface could be grown. Other faces, endings or oxygen contents can give very different values."], "substrate": {"formula": "CdCN2", "space_group": "R-3m", "lattice_lengths_A": [3.533, 3.533, 14.586], "face": "(01-12)", "cells_in_the_ending": 1, "outer_planes_before_relaxing": "N, CdC at 0.5 Å, N at 1.0 Å, N at 2.8 Å", "on_the_relaxed_bare_face": "each element's outermost atom lies at a depth of 0.0 Å for N, 0.3 Å for C and 0.4 Å for Cd", "hse06_gap_eV": 3.6, "r2scan_rvv10_gap_without_spin_orbit_coupling_eV": 2.73, "spin_orbit_coupling_included": true, "bare_ionisation_energy_eV": 5.71, "bare_electron_affinity_eV": 2.11}, "film": {"formula": "MoO2", "space_group": "P4_2/mnm", "lattice_lengths_A": [4.912, 4.912, 2.706], "face": "(001)", "cells_in_the_ending": 1, "outer_planes_before_relaxing": "MoO₂, MoO₂ at 1.4 Å, MoO₂ at 2.7 Å", "on_the_relaxed_bare_face": "each element's outermost atom lies at a depth of 0.0 Å for O and 0.2 Å for Mo", "note": "The lattice lengths are the unstrained crystal's, and the bare levels the strained film's.", "bare_work_function_eV": 4.38}, "fit": "3 cells of MoO₂(001) on 4 of CdCN₂(01-12), with [110] along [2-1-10], in 74.5 Å² and 193 atoms; the film is strained by +1.7% and +1.2% in the plane and −0.8% along its normal", "values": {"electron_barrier_eV": 1.32, "hole_barrier_eV": 2.28, "work_of_separation_J_per_m2": 1.08, "shortest_distance_across_A": 2.16, "interface_dipole_eV": 0.95}, "standard_errors": {}, "definitions": {"electron_barrier_eV": "The substrate's conduction edge less the Fermi level.", "hole_barrier_eV": "The Fermi level less the substrate's valence edge.", "work_of_separation_J_per_m2": "The energy to part the interface into two relaxed slabs, with the film still strained.", "shortest_distance_across_A": "The shortest distance between an atom of the substrate and one of the film.", "interface_dipole_eV": "How far joining raises the film's levels against the substrate's, from where a common vacuum level puts them."}, "search": ["the learned potential PET-MAD, with D3's dispersion, relaxed 32 placings, and has a work of separation of 1.11 J/m² for this one", "CdCN₂ ends, before relaxing and in one cell of its face, in N, CdC at 0.5 Å, N at 1.0 Å, N at 2.8 Å", "MoO₂ ends, before relaxing and in one cell of its face, in MoO₂, MoO₂ at 1.4 Å, MoO₂ at 2.7 Å"], "other_endings": [], "bonding": "shortest distance across 2.16 Å (Mo–N, the film's atom first); contacts within 1.17 times their covalent radii and 0.7 Å of both atoms' shortest: Mo–N 5.4 per nm² at 2.16–2.52 Å, O–Cd 5.4 per nm² at 2.31–2.38 Å, Mo–C 1.3 per nm² at 2.56 Å", "structure": {"cell_A": [[-7.066, 0.0, 0.0], [-3.533, -10.545, 0.0], [0.0, 0.0, 44.8]], "symbols": "N Cd C N N Cd C N N Cd C N N Cd C N N Cd C N N Cd C N N Cd C N N Cd C N N Cd C N N Cd C N N Cd C N N Cd C N N Cd C N N Cd C N N Cd C N N Cd C N N Cd C N N Cd C N N Cd C N N Cd C N N Cd C N N Cd C N N Cd C N N Cd C N N Cd C N N Cd C N N Cd C N N Cd C N Mo O O Mo O O Mo O O Mo O O Mo O O Mo O O Mo O O Mo O O Mo O O Mo O O Mo O O Mo O O Mo O O Mo O O Mo O O Mo O O Mo O O Mo O O Mo O O Mo O O Mo O O Mo O O Mo O O Mo O O Mo O O Mo O O Mo O O", "substrate_atoms": 112, "positions_from_the_learned_potential_A": [[-5.3, -3.39, 7.21], [-7.06, -2.0, 7.61], [-5.3, -4.57, 7.53], [-5.3, -0.49, 7.86], [-3.53, -2.14, 9.97], [-5.3, -0.65, 10.3], [-7.07, -3.29, 10.37], [-7.06, -4.45, 10.78], [-5.3, -0.96, 12.66], [-7.07, -4.73, 13.14], [-5.3, -2.1, 13.14], [-5.3, -3.23, 13.61], [-3.53, -5.05, 15.48], [-5.3, -3.55, 15.96], [-7.07, -0.91, 15.96], [-7.07, -2.05, 16.44], [-5.3, -3.87, 18.31], [-7.07, -2.37, 18.78], [-5.3, -5.0, 18.78], [-5.3, -0.86, 19.26], [-3.55, -2.65, 21.22], [-5.3, -1.11, 21.51], [-7.1, -3.8, 21.65], [-7.14, -4.95, 22.09], [-5.3, -1.1, 24.65], [-7.01, -4.97, 24.41], [-5.3, -2.33, 24.44], [-5.3, -3.51, 24.22], [-1.76, -3.39, 7.21], [-3.53, -2.0, 7.61], [-1.76, -4.57, 7.53], [-1.76, -0.49, 7.86], [-7.07, -2.14, 9.97], [-1.77, -0.65, 10.3], [-3.53, -3.29, 10.37], [-3.53, -4.45, 10.78], [-1.77, -0.96, 12.66], [-3.53, -4.73, 13.14], [-1.77, -2.1, 13.14], [-1.77, -3.23, 13.61], [-7.07, -5.05, 15.48], [-1.77, -3.55, 15.96], [-3.53, -0.91, 15.96], [-3.53, -2.05, 16.44], [-1.77, -3.87, 18.31], [-3.53, -2.37, 18.78], [-1.77, -5.0, 18.78], [-1.77, -0.86, 19.26], [-7.05, -2.65, 21.22], [-1.77, -1.12, 21.62], [-3.5, -3.8, 21.66], [-3.46, -4.95, 22.1], [-1.76, -1.26, 24.01], [-3.59, -4.97, 24.42], [-1.77, -2.34, 24.58], [-1.77, -3.47, 25.06], [-5.3, -8.67, 7.21], [-7.06, -7.28, 7.61], [-5.3, -9.84, 7.53], [-5.3, -5.76, 7.86], [-3.53, -7.41, 9.97], [-5.3, -5.92, 10.3], [-7.07, -8.57, 10.37], [-7.06, -9.72, 10.78], [-5.3, -6.24, 12.66], [-7.07, -10.01, 13.14], [-5.3, -7.37, 13.14], [-5.3, -8.5, 13.61], [-3.53, -10.33, 15.48], [-5.3, -8.82, 15.96], [-7.07, -6.19, 15.96], [-7.07, -7.32, 16.44], [-5.3, -9.14, 18.31], [-7.07, -7.64, 18.78], [-5.3, -10.28, 18.78], [-5.3, -6.14, 19.26], [-3.52, -7.91, 21.21], [-5.3, -6.38, 21.56], [-7.1, -9.06, 21.64], [-7.11, -10.21, 22.08], [-5.3, -6.59, 23.99], [-7.06, -10.23, 24.45], [-5.29, -7.72, 24.43], [-5.29, -8.88, 24.89], [-8.83, -8.67, 7.21], [-3.53, -7.28, 7.61], [-8.83, -9.84, 7.53], [-8.83, -5.76, 7.86], [-7.07, -7.41, 9.97], [-8.83, -5.92, 10.3], [-3.53, -8.57, 10.37], [-3.53, -9.72, 10.78], [-8.83, -6.24, 12.66], [-3.53, -10.01, 13.14], [-8.83, -7.37, 13.14], [-8.83, -8.5, 13.61], [-7.07, -10.33, 15.48], [-8.83, -8.82, 15.96], [-3.53, -6.19, 15.96], [-3.53, -7.32, 16.44], [-8.83, -9.14, 18.31], [-3.53, -7.64, 18.78], [-8.83, -10.28, 18.78], [-8.83, -6.14, 19.26], [-7.07, -7.91, 21.21], [-8.83, -6.41, 21.51], [-3.5, -9.05, 21.64], [-3.49, -10.21, 22.08], [-8.83, -6.21, 25.14], [-3.53, -10.24, 24.44], [-8.83, -7.43, 24.85], [-8.83, -8.58, 24.49], [-5.3, -8.13, 37.35], [-3.45, -8.12, 37.58], [-7.15, -8.13, 37.59], [-8.83, -8.12, 36.24], [-8.84, -10.08, 36.21], [-8.82, -6.17, 36.21], [-5.3, -8.13, 34.92], [-3.32, -8.11, 34.93], [-7.28, -8.14, 34.93], [-8.83, -8.13, 33.71], [-8.86, -10.12, 33.54], [-8.81, -6.13, 33.54], [-5.3, -8.12, 32.14], [-3.31, -8.08, 32.14], [-7.29, -8.17, 32.15], [-8.83, -8.11, 30.7], [-8.86, -10.11, 30.82], [-8.81, -6.1, 30.78], [-5.3, -8.14, 29.51], [-3.33, -8.11, 29.49], [-7.27, -8.14, 29.49], [-8.83, -8.11, 28.17], [-8.84, -10.08, 28.18], [-8.83, -6.17, 28.12], [-5.3, -8.09, 27.0], [-3.42, -8.08, 26.94], [-7.18, -8.09, 26.94], [-5.3, -1.1, 37.35], [-3.45, -1.09, 37.58], [-7.15, -1.1, 37.59], [-1.77, -1.09, 36.24], [-1.78, -3.05, 36.21], [-5.29, -9.68, 36.21], [-5.3, -1.1, 34.92], [-3.32, -1.08, 34.93], [-7.28, -1.11, 34.93], [-1.77, -1.1, 33.71], [-1.79, -3.09, 33.54], [-5.28, -9.65, 33.54], [-5.3, -1.09, 32.14], [-3.31, -1.05, 32.14], [-7.29, -1.14, 32.15], [-1.77, -1.12, 30.66], [-1.79, -3.1, 30.79], [-5.27, -9.69, 30.83], [-5.3, -1.1, 29.45], [-3.32, -1.11, 29.41], [-7.28, -1.14, 29.41], [-1.77, -1.07, 28.14], [-1.78, -3.05, 27.97], [-5.29, -9.66, 28.14], [-5.3, -1.04, 26.98], [-3.42, -0.93, 26.74], [-7.18, -0.94, 26.74], [-1.77, -4.61, 37.35], [-6.99, -4.6, 37.58], [-3.62, -4.61, 37.59], [-5.3, -4.61, 36.24], [-5.31, -6.57, 36.21], [-5.29, -2.65, 36.21], [-1.77, -4.61, 34.92], [-6.86, -4.6, 34.93], [-3.74, -4.63, 34.93], [-5.3, -4.61, 33.71], [-5.32, -6.6, 33.54], [-5.28, -2.62, 33.54], [-1.77, -4.61, 32.14], [-6.84, -4.56, 32.14], [-3.76, -4.66, 32.15], [-5.3, -4.6, 30.65], [-5.33, -6.57, 30.84], [-5.28, -2.63, 30.82], [-1.77, -4.59, 29.33], [-6.86, -4.56, 29.42], [-3.74, -4.59, 29.42], [-5.3, -4.63, 28.09], [-5.31, -6.58, 28.22], [-5.29, -2.63, 28.07], [-1.77, -4.68, 26.84], [-6.85, -4.71, 26.8], [-3.75, -4.71, 26.8]], "relaxed_positions_A": [[-5.3, -3.39, 7.21], [-7.06, -2.0, 7.61], [-5.3, -4.57, 7.53], [-5.3, -0.49, 7.86], [-3.53, -2.14, 9.97], [-5.3, -0.65, 10.3], [-7.07, -3.29, 10.37], [-7.06, -4.45, 10.78], [-5.3, -0.96, 12.66], [-7.07, -4.73, 13.14], [-5.3, -2.1, 13.14], [-5.3, -3.23, 13.61], [-3.53, -5.05, 15.48], [-5.3, -3.55, 15.96], [-7.07, -0.91, 15.96], [-7.07, -2.05, 16.44], [-5.3, -3.87, 18.31], [-7.07, -2.37, 18.78], [-5.3, -5.0, 18.78], [-5.3, -0.86, 19.26], [-3.56, -2.68, 21.15], [-5.3, -1.15, 21.6], [-7.09, -3.83, 21.58], [-7.14, -4.98, 22.01], [-5.3, -1.21, 24.39], [-6.99, -5.04, 24.4], [-5.3, -2.44, 24.24], [-5.3, -3.63, 24.05], [-1.76, -3.39, 7.21], [-3.53, -2.0, 7.61], [-1.76, -4.57, 7.53], [-1.76, -0.49, 7.86], [-7.07, -2.14, 9.97], [-1.77, -0.65, 10.3], [-3.53, -3.29, 10.37], [-3.53, -4.45, 10.78], [-1.77, -0.96, 12.66], [-3.53, -4.73, 13.14], [-1.77, -2.1, 13.14], [-1.77, -3.23, 13.61], [-7.07, -5.05, 15.48], [-1.77, -3.55, 15.96], [-3.53, -0.91, 15.96], [-3.53, -2.05, 16.44], [-1.77, -3.87, 18.31], [-3.53, -2.37, 18.78], [-1.77, -5.0, 18.78], [-1.77, -0.86, 19.26], [-7.03, -2.68, 21.15], [-1.77, -1.15, 21.6], [-3.51, -3.83, 21.58], [-3.46, -4.98, 22.01], [-1.77, -1.3, 23.86], [-3.61, -5.04, 24.4], [-1.77, -2.38, 24.44], [-1.77, -3.48, 24.96], [-5.3, -8.67, 7.21], [-7.06, -7.28, 7.61], [-5.3, -9.84, 7.53], [-5.3, -5.76, 7.86], [-3.53, -7.41, 9.97], [-5.3, -5.92, 10.3], [-7.07, -8.57, 10.37], [-7.06, -9.72, 10.78], [-5.3, -6.24, 12.66], [-7.07, -10.01, 13.14], [-5.3, -7.37, 13.14], [-5.3, -8.5, 13.61], [-3.53, -10.33, 15.48], [-5.3, -8.82, 15.96], [-7.07, -6.19, 15.96], [-7.07, -7.32, 16.44], [-5.3, -9.14, 18.31], [-7.07, -7.64, 18.78], [-5.3, -10.28, 18.78], [-5.3, -6.14, 19.26], [-3.51, -7.92, 21.15], [-5.3, -6.4, 21.57], [-7.1, -9.08, 21.58], [-7.1, -10.22, 22.01], [-5.3, -6.68, 23.91], [-7.06, -10.32, 24.47], [-5.3, -7.83, 24.31], [-5.3, -8.97, 24.78], [-8.83, -8.67, 7.21], [-3.53, -7.28, 7.61], [-8.83, -9.84, 7.53], [-8.83, -5.76, 7.86], [-7.07, -7.41, 9.97], [-8.83, -5.92, 10.3], [-3.53, -8.57, 10.37], [-3.53, -9.72, 10.78], [-8.83, -6.24, 12.66], [-3.53, -10.01, 13.14], [-8.83, -7.37, 13.14], [-8.83, -8.5, 13.61], [-7.07, -10.33, 15.48], [-8.83, -8.82, 15.96], [-3.53, -6.19, 15.96], [-3.53, -7.32, 16.44], [-8.83, -9.14, 18.31], [-3.53, -7.64, 18.78], [-8.83, -10.28, 18.78], [-8.83, -6.14, 19.26], [-7.08, -7.92, 21.15], [-8.83, -6.46, 21.56], [-3.5, -9.08, 21.58], [-3.5, -10.22, 22.01], [-8.83, -6.3, 24.88], [-3.54, -10.32, 24.47], [-8.83, -7.54, 24.67], [-8.83, -8.72, 24.39], [-5.3, -8.09, 37.23], [-3.45, -8.08, 37.46], [-7.15, -8.09, 37.46], [-8.83, -8.09, 36.11], [-8.84, -10.05, 36.09], [-8.82, -6.13, 36.09], [-5.3, -8.09, 34.79], [-3.32, -8.08, 34.8], [-7.28, -8.11, 34.81], [-8.83, -8.09, 33.59], [-8.86, -10.08, 33.41], [-8.81, -6.1, 33.41], [-5.3, -8.09, 32.02], [-3.31, -8.04, 32.02], [-7.29, -8.14, 32.02], [-8.83, -8.08, 30.6], [-8.86, -10.08, 30.67], [-8.81, -6.07, 30.65], [-5.3, -8.1, 29.43], [-3.33, -8.08, 29.38], [-7.27, -8.11, 29.38], [-8.83, -8.07, 28.08], [-8.84, -10.03, 28.03], [-8.82, -6.14, 28.04], [-5.3, -8.03, 26.86], [-3.43, -8.01, 26.82], [-7.17, -8.02, 26.82], [-5.3, -1.06, 37.23], [-3.45, -1.05, 37.46], [-7.15, -1.06, 37.46], [-1.77, -1.06, 36.11], [-1.78, -3.02, 36.09], [-5.29, -9.65, 36.09], [-5.3, -1.06, 34.79], [-3.32, -1.05, 34.8], [-7.28, -1.08, 34.81], [-1.77, -1.06, 33.59], [-1.79, -3.05, 33.41], [-5.28, -9.61, 33.41], [-5.3, -1.06, 32.02], [-3.31, -1.01, 32.02], [-7.29, -1.11, 32.02], [-1.77, -1.08, 30.54], [-1.79, -3.05, 30.64], [-5.28, -9.66, 30.69], [-5.3, -1.06, 29.33], [-3.32, -1.05, 29.28], [-7.28, -1.08, 29.28], [-1.77, -1.03, 28.02], [-1.77, -3.0, 27.87], [-5.29, -9.62, 28.0], [-5.3, -1.02, 26.89], [-3.43, -0.87, 26.58], [-7.18, -0.88, 26.57], [-1.77, -4.58, 37.23], [-6.99, -4.57, 37.46], [-3.62, -4.58, 37.46], [-5.3, -4.57, 36.11], [-5.31, -6.53, 36.09], [-5.29, -2.62, 36.09], [-1.77, -4.58, 34.79], [-6.86, -4.56, 34.8], [-3.74, -4.59, 34.81], [-5.3, -4.58, 33.59], [-5.32, -6.57, 33.41], [-5.28, -2.58, 33.41], [-1.77, -4.57, 32.02], [-6.84, -4.53, 32.02], [-3.76, -4.62, 32.02], [-5.3, -4.57, 30.56], [-5.32, -6.52, 30.71], [-5.28, -2.59, 30.67], [-1.77, -4.56, 29.25], [-6.86, -4.53, 29.3], [-3.74, -4.56, 29.3], [-5.3, -4.62, 28.02], [-5.31, -6.54, 28.12], [-5.29, -2.61, 27.92], [-1.77, -4.65, 26.78], [-6.88, -4.7, 26.68], [-3.72, -4.71, 26.68]], "largest_force_eV_per_A": 0.061}, "run_times": ["structure search with the learned potential PET-MAD and D3 (193 atoms): 411 s on 16 vCPUs (Intel Xeon).", "r²SCAN+rVV10 potentials and edges of a bulk crystal in our DFT code (4 atoms): 4 s on 16 vCPUs (AMD EPYC).", "HSE06 band edges of a bulk crystal in our DFT code (4 atoms): 6 s on 16 vCPUs (AMD EPYC).", "r²SCAN+rVV10 relaxation of a slab in our DFT code, 3 runs (81 to 193 atoms): 70 to 1,847 s each on 16 vCPUs (AMD EPYC).", "r²SCAN+rVV10 single point of a slab in our DFT code (193 atoms): 330 s on 60 vCPUs (AMD EPYC).", "r²SCAN+rVV10 single point of a slab in our DFT code, 2 runs (81 to 112 atoms): 65 to 113 s each on 16 vCPUs (AMD EPYC)."]}